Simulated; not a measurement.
{"property": "ideal tensile strength", "host": "V", "host_structure": "bcc", "load": "tension along [1 0 0]", "series": ["Ideal strengths of bcc V", "The ideal strength of bcc crystals in tension along [1 0 0]"], "definition": "The crystal is stretched along [1 0 0], which is z, with its atoms and the other five stresses relaxed. The x axis is along [0 1 0]. The ideal strength is the first peak of the true stress against the engineering strain, along a path that keeps the cell's periodicity and the symmetry that the load leaves. It is an upper bound for a crystal with no defects, and real ones usually fail far below it.", "method": "r²SCAN, PBEsol and RPBE each relaxed the crystal and followed its own path, in VASP 6.6.1 (a patched build), in a cell of 1 atom with 21,952 k-points and Methfessel–Paxton smearing of 0.16 eV. All values are from plane waves to 600 eV and the PAW dataset V_sv_GW. Stresses were corrected for the basis's Pulay stress. An optimiser of ours relaxed whatever the load's symmetry leaves free, until what was left should change the stress by about 1% or 0.02 GPa, though a point, even the peak, can be some 6% high where the crystal is about to give way. The highest point was then nudged, within that symmetry, and relaxed again more tightly. A fall of under 2% or 0.12 GPa isn't counted as a peak. The peak is the highest calculated point, so its strain can be off by half a step, and its stress can be about 2% low. The runs had no spin, and at the highest stress a start from parallel moments found no lower state. r²SCAN's path was tested near its highest stress, and further back if it was unstable there. The test took the phonons by finite displacements (Phonopy), at the 32 wavevectors of a supercell of 32 atoms with 216 k-points, and long waves in every direction from the elastic constants under that stress. It misses instabilities at other wavevectors, and any that has healed by that strain. Wavevectors are in the conventional cell's reciprocal vectors. There is no spin–orbit coupling, zero-point motion or temperature.", "known_errors": "On the cases calculated so far, the main method missed its check against published measurements, most of them taken from abstracts or at second hand: the limit in tension should be at least the strength of the best whiskers, nanowires and sheets, and was 2.4 times that at the median of 31 axes. But it was over 10% below in 5, mostly fcc metals along [1 1 0], whose measurements are themselves doubtful. Over all, the order was right in 84% of the pairs whose measurements differ by over 30%. In a sample of cases, a finer k-mesh with less smearing moved most peaks by under 1%, but several metals' by up to 7%. Where a curve pauses, the mesh can also decide whether that pause counts as the first peak, and so change the value severalfold. Single points in a second code, our DFT code, on the same structures gave most peak stresses within 2%, and all over 1 GPa within 6%. A metal's first slope is less certain than its peak. ", "peak_stress_GPa": {"r2SCAN": 17.9, "PBEsol": 19.8, "RPBE": 16.2}, "agreement": "The methods span 3.6 GPa, or 20% of their mean size.", "strain_at_the_peak_percent": {"r2SCAN": 17.5, "PBEsol": 17.5, "RPBE": 17.5}, "how_the_path_ends": {"r2SCAN, PBEsol and RPBE": "The stress passes through a smooth peak."}, "earlier_instability": "In r²SCAN the path becomes unstable at about 6.0% strain and 9.07 GPa, which is 51% of its highest stress, by a long elastic wave that runs along about (1, 0, 0) in x, y and z and moves the atoms along (0, 1, 0). Beyond that the crystal would leave this path. It may fail there, or turn into a less symmetric form that carries more, which wasn't followed.", "peak_stress_over_modulus_under_this_load_r2SCAN": 0.106, "unstrained_crystal": {"space_group": "Im-3m (229)", "conventional_cell_to_which_the_indices_refer": {"r2SCAN": {"a_ang": 2.982}, "PBEsol": {"a_ang": 2.959}, "RPBE": {"a_ang": 3.02}}, "modulus_under_this_load_from_the_elastic_constants_r2SCAN_GPa": 169, "the_same_from_a_parabola_through_the_path's_first_three_points_r2SCAN_GPa": 163, "structure_r2SCAN": {"cell_ang": [[1.491, 1.491, -1.491], [-1.491, 1.491, 1.491], [1.491, -1.491, 1.491]], "atoms_ang": ["V 0.000 0.000 0.000"]}}, "path_r2SCAN": {"columns": ["strain_percent", "stress_GPa", "energy_meV_per_atom", "volume_change_percent", "strain_along_x_percent", "strain_along_y_percent", "the_V–V_bond_that_stretches_most_ang"], "rows": ["0.0 | 0.03 | 0.0 | 0.0 | 0.0 | 0.0 | 2.982", "1.0 | 1.64 | 0.7 | 0.3 | -0.4 | -0.4 | 3.012", "2.5 | 4.03 | 4.2 | 0.7 | -0.9 | -0.9 | 3.057", "5.0 | 7.77 | 16.1 | 1.6 | -1.6 | -1.6 | 3.132", "7.5 | 10.9 | 34.6 | 2.4 | -2.4 | -2.4 | 3.206", "10.0 | 13.5 | 58.4 | 3.3 | -3.1 | -3.1 | 3.281", "12.5 | 15.8 | 86.7 | 4.1 | -3.8 | -3.8 | 3.355", "15.0 | 17.3 | 118.3 | 4.9 | -4.5 | -4.5 | 3.43", "17.5 | 17.9 | 151.4 | 5.5 | -5.2 | -5.2 | 3.504", "18.8 | 17.7 | 167.8 | 5.7 | -5.6 | -5.6 | 3.542", "20.0 | 17.1 | 183.7 | 5.8 | -6.1 | -6.1 | 3.579"]}, "tests_of_stability_r2SCAN": {"columns": ["strain_percent", "lowest_phonon", "stiffness_of_the_softest_long_wave_GPa"], "rows": ["5.0 | 2.38 THz at q = (0.25, 0.25, 0.25) | 3.7", "7.5 | 2.54 THz at q = (0.25, 0.25, 0.25) | -5.2", "10.0 | 2.38 THz at q = (0.25, 0.25, 0.25) | -15.1", "15.0 | 1.44 THz at q = (0.25, 0.25, 0.25) | -38.5"]}, "path_PBEsol_strain_percent_and_stress_GPa": "0.0 0.01; 1.0 1.89; 2.5 4.61; 5.0 8.73; 7.5 12.2; 10.0 15.1; 12.5 17.6; 15.0 19.3; 17.5 19.8; 20.0 19.1", "path_RPBE_strain_percent_and_stress_GPa": "0.0 0.01; 1.0 1.55; 2.5 3.78; 5.0 7.2; 7.5 10.1; 10.0 12.4; 12.5 14.5; 15.0 15.8; 17.5 16.2; 18.8 16.1; 20.0 15.5", "at_the_highest_stress_r2SCAN": {"space_group": "I4/mmm (139)", "stresses_xx_yy_zz_yz_xz_xy_GPa_tension_positive": [0.0, 0.0, 17.9, 0.0, 0.0, 0.0], "bonds_in_the_cell_with_their_lengths_unstrained_and_here_ang": ["1 V–V: 2.98 to 3.50", "4 V–V: 2.58 to 2.66", "2 V–V: 2.98 to 2.83"], "structure": {"cell_ang": [[1.413, 1.413, -1.752], [-1.413, 1.413, 1.752], [1.413, -1.413, 1.752]], "atoms_ang": ["V 0.000 0.000 0.000"]}}, "run_times": ["r²SCAN relaxation of the crystal, in VASP (1 atoms): 235 s on 16 vCPUs (AMD EPYC).", "r²SCAN relaxations along the path, in VASP (1 atoms): 676 s on 16 vCPUs (Intel Xeon).", "r²SCAN single point at the peak, and a trial of moments, in VASP (1 atoms): 194 s on 16 vCPUs (Intel Xeon).", "r²SCAN phonons and stiffness of the unstrained crystal, in VASP (32 atoms): 3,029 s on 32 vCPUs (AMD EPYC).", "r²SCAN phonons and stiffness of the strained crystal, in VASP, 4 runs (32 atoms): 2,423 to 3,175 s each on 32 vCPUs (AMD EPYC, Intel Xeon).", "PBEsol relaxation of the crystal, in VASP (1 atoms): 21 s on 16 vCPUs (Intel Xeon).", "PBEsol relaxations along the path, in VASP (1 atoms): 262 s on 16 vCPUs (Intel Xeon).", "RPBE relaxation of the crystal, in VASP (1 atoms): 32 s on 16 vCPUs (AMD EPYC).", "RPBE relaxations along the path, in VASP (1 atoms): 448 s on 16 vCPUs (AMD EPYC)."]}